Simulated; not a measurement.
{"formula": "FrP15", "space_group": "P-1", "property": "Bader charges", "method": {"name": "r²SCAN+rVV10, with Bader's analysis of the density", "program": "our DFT code", "known_error": "In our tests on over 100 crystals, our DFT code's and VASP's mean charges of an element differed by 0.01 e in the median, and by about 0.3 e at most, in perchlorates, where our DFT code's match a calculation with all the electrons."}, "notes": ["Sites are numbered by element in the order of the structure's list, and are given only where an element's atoms differ by 0.05 e or more.", "A Bader charge is not an oxidation state: in a salt it's usually smaller, and in an alloy it also counts how the atoms share the space.", "Our own script averages the atoms' charges, and gives any maximum of the density on a bond between two like atoms of a non-metal or metalloid to those atoms.", "The values leave out spin–orbit coupling.", "The remaining notes are on the crystal's structure and ground state.", "Nearly all the compounds of Fr from which the hull is built are copies of like elements' compounds, so a missing competing phase is likelier than usual.", "The gap in r²SCAN+rVV10 is typically 20 to 30% too narrow, by our tests."], "values": {"mean_charges_e": {"Fr": 0.81, "P": -0.05}, "charges_of_unlike_sites_e": {"P1": -0.11, "P2": -0.02, "P3": 0.02, "P4": -0.3, "P5": 0.02, "P6": -0.03, "P7": -0.08, "P8": 0.02, "P9": -0.11, "P10": -0.02, "P11": -0.12, "P12": 0.02, "P13": 0.01, "P14": -0.08, "P15": -0.03}, "mean_basin_volumes_Å3": {"Fr": 43.9, "P": 23.3}}, "structure": {"cell": {"a": 7.292, "b": 9.218, "c": 12.967, "alpha": 88.81, "beta": 78.88, "gamma": 71.06}, "sites": [["Fr", "2i", 0.2227, 0.285, 0.4972], ["P", "2i", 0.0085, 0.0723, 0.7036], ["P", "2i", 0.0137, 0.1566, 0.0812], ["P", "2i", 0.0265, 0.6062, 0.864], ["P", "2i", 0.1053, 0.6037, 0.6952], ["P", "2i", 0.1165, 0.7307, 0.1825], ["P", "2i", 0.2005, 0.9163, 0.7967], ["P", "2i", 0.2558, 1.0019, 0.2897], ["P", "2i", 0.3054, 0.0391, 0.1176], ["P", "2i", 0.2975, 0.6172, 0.2973], ["P", "2i", 0.3127, 0.5165, 0.9182], ["P", "2i", 0.327, 0.7113, 0.6857], ["P", "2i", 0.3373, 0.8081, 0.0594], ["P", "2i", 0.3854, 0.2712, 0.8814], ["P", "2i", 0.4895, 0.765, 0.2904], ["P", "2i", 0.4773, 0.4065, 0.2037]], "relaxed_in": "r²SCAN+rVV10", "starting_structure": "a guess, made by putting other elements into another crystal's structure, with its cell estimated from like compounds, by learned potentials and a fit to DFT's volumes"}, "ground_state": {"method": "r²SCAN+rVV10", "program": "our DFT code", "energy_above_hull_meV_per_atom": 0, "magnetic_order": "none"}, "notes_on_the_results": {"notes": ["The basins leave out 3% of the cell, where the density is under 0.001 electrons per bohr³."]}, "run_times": {"this_property": ["Our DFT code, r²SCAN+rVV10 single point with Bader charges (32 atoms, 60 k-points): 46 s on 16 vCPUs (Intel Xeon)."]}}